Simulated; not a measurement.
{"film": "amorphous In–Ga–Zn oxide (In:Ga:Zn = 2:3:1)", "defect": "an added H₂ molecule", "series": "H₂ molecules in amorphous In–Ga–Zn oxide (In:Ga:Zn = 2:3:1), from site to site", "method": "Plane-wave PAW DFT in our DFT code, at the one k-point (¼, ¼, ¼) and at the film's own fixed lattice. r²SCAN found the structures, with the middle of a smooth cutoff at 330 eV in the searches and then at 540 eV. HSE06, DD-PBE0 and HISS are single points at those structures, at 510 eV. DD-PBE0 has 1/ε∞ = 0.282 of exact exchange, by the film's calculated ε∞, and HISS is a double range-separated hybrid. An even number of electrons was relaxed without spin, and then tested for a lower magnetic state in r²SCAN, but in the hybrids only at saddles with a narrow gap. \"HSE06, relaxed\" is no single point, but has each structure converged again in HSE06. At each charge DFT relaxed starting structures about the site, and for a full shell that stayed there a learned potential proposed more. The lowest form at the site was taken, which needn't be the lowest in the cell. Where hops were searched, it then settled, step by step, into any lower minimum that it reaches with its electrons kept, either over less than 0.2 eV or, if that minimum is no hop away, by a way no higher than its lowest hop. Values are for the settled form unless they say otherwise. Only intact H₂ was searched, and a split pair may lie lower. Its turning is treated as a harmonic vibration, which is crude in a wide void. A hop moves an O or H by over 1.5 Å to another site, or changes what an H is bonded to. It keeps any trapped electrons at every minimum and saddle on its way, and in r²SCAN has a barrier back of at least 0.15 eV. Its barrier is r²SCAN's highest saddle over the start, with no zero-point energy or correction for images. Where it has several, those within 0.1 eV of that one were tested too, and some lower ones, as where its prefactor is large. Its rate adds the waiting time over any of them that lengthens the wait by a quarter or more in some method. An untested one may still be the slowest. A rate is along that one way, and counts no time in any minimum but the start. A hop's end may fall further. A single hop may be undone, so these aren't the activation energies of diffusion. Climbing-image nudged elastic bands (NEBs) ran towards the likeliest neighbouring minima. A saddle was sought at each hump, and any that converged was relaxed down both sides, until saddles, or NEBs with no hump, joined the two ends, or a few rounds had run. The lowest hops found are given, with each sort of end in turn. Rates are from harmonic transition-state theory with quantum modes and no thermal expansion, times Skodje and Truhlar's tunnelling factor for a parabolic barrier. A prefactor is one saddle's rate divided by exp(−barrier/kT), so it includes the zero-point energy, which the barrier leaves out. Every method's rate has r²SCAN's prefactor, in which any other mode within 15 cm⁻¹ of zero counts as 15. The modes are the whole cell's, at the lower cutoff. Structures and charges are r²SCAN's. In, Ga and Zn count as bonded to O within 2.65, 2.35 and 2.5 Å, and to H within 2.45, 2.2 and 2.25. A bond to O is broken or made if it passes that by 0.15 Å on both sides. Coordinates are in Å from the O, the vacant site, the H or the middle of two H.", "film's_making": "The film is modelled by 8 cubic, periodic and stoichiometric cells of 174 atoms, with no surface and no hydrogen of their own. A learned potential cooled each from a melt, at 10 K/ps from 1,900 to 700 K, at no pressure. r²SCAN relaxed the cells to zero pressure, though a cube keeps a shear stress of about 1 GPa, and aged them: it put a vacancy (neutral, and +2) or a proton at each O, or a hydride beside each metal atom, relaxed, undid that and relaxed again, and kept any form that was over 0.04 eV lower with no O–O or metal–metal bond. A wider search can still find lower ones. A sputtered or ALD film isn't made so, and its structure may differ.", "known_errors": "At 34 sites r²SCAN's search was repeated with twice the effort and another seed. Of their 50 lowest barriers, 37 stayed within 0.05 eV. The rest moved by a median of 24%, and three several-fold, mostly as the defect began in another form. At the full cutoff and with opposite finite differences, 12 hops' r²SCAN prefactors moved by 0.08 of a decade (root mean square; 20%), but the harmonic approximation itself wasn't tested. Converged again in cells eight times as large, in r²SCAN at the lower cutoff, 61 barriers moved by 0.10 eV (root mean square; 12% of their mean), and most where the defect rearranges the film widely. Nine more had saddles whose filled level lay over r²SCAN's conduction edge or within 0.3 eV of it, and at least four of those ionised. Even with their electrons kept at the defect, the nine fell by 25% on average (17% in HSE06 at those structures), and two by over 75%. At the same structures, 31 r²SCAN barriers differed in VASP by 0.05 eV (root mean square; 6%). Against the RPA at the same structures, 36 barriers of defects with H were on average 12% lower in r²SCAN, and 7 to 8% in HSE06 and DD-PBE0, while HISS's scattered by 12%. For 24 of bare vacancies, the root mean square difference was 5% in HSE06 and DD-PBE0, 10% in r²SCAN and 14% in HISS.", "lab_check": "We found no measured barrier or rate that is known to be this defect's, so these values are unchecked. Models of films' anneals and transistors' drift that were built on like calculations have missed their tests against measurements.", "cell": {"atoms": "In24 Ga36 Zn12 O102", "side_Å": 12.98, "film's_density_g/cm³": 5.81}, "site": "cell 7, site 109, an O that was chosen beside its cell's widest void", "charges": [{"charge": "0", "start": {"hydrogen_is": "H₂", "hydrogen": [{"nearest_O_Å": 2.13, "other_H_Å": 0.75, "Bader_charge_e": 0.04}, {"nearest_O_Å": 2.281, "its_metals": "Ga at 2.20 Å (4 O)", "other_H_Å": 0.75, "Bader_charge_e": -0.05}]}, "search": "66 relaxations at neighbouring places, 51 NEBs and 52 saddles", "hops": [{"hop": "from H₂ to one H on metal and a hydroxyl", "saddles_on_the_way": 1, "H_moves_Å": [1.01, 1.12], "film's_change": {"furthest_move": "O by 0.33 Å", "bonds_made": "1 In–O"}, "saddle": {"its_unstable_mode_moves_most": "H", "hydrogen": [{"nearest_O_Å": 1.258, "next_O_Å": 2.57, "between_those_O_Å": 3.46, "nearest_O's_metals": "Ga at 1.90 Å (4 O), Ga at 1.96 Å (5 O), Zn at 2.14 Å (5 O)", "other_H_Å": 0.958, "Bader_charge_e": 0.41}, {"nearest_O_Å": 2.194, "its_metals": "Ga at 1.77 Å (4 O)", "other_H_Å": 0.958, "Bader_charge_e": -0.41}], "atoms_within_3.5_Å_of_the_moving_H_xyz": "H 0.00 0.00 0.00; H -0.59 0.66 0.37; O 0.62 -1.07 -0.24; Zn -1.32 -1.87 -0.65; Ga 0.73 -1.57 1.65; Ga -1.24 2.20 -0.22; O 0.28 2.21 -1.29; O -1.20 -1.94 1.46; Ga 1.96 -1.08 -1.58; O 0.19 -0.25 2.88; Zn 2.11 1.94 -0.54; O 2.07 1.83 1.35; O -1.53 -1.24 -2.47; O -2.86 1.47 0.44; O 2.69 0.58 -1.79; O 2.52 -1.31 1.91", "imaginary_wavenumber_cm⁻¹": 641}, "end": {"hydrogen_is": "one H on metal and a hydroxyl", "hydrogen": [{"nearest_O_Å": 0.999, "next_O_Å": 2.65, "between_those_O_Å": 3.49, "nearest_O's_metals": "Ga at 1.93 Å (4 O), Ga at 2.01 Å (5 O), Zn at 2.33 Å (5 O)", "other_H_Å": 1.415, "Bader_charge_e": 0.58}, {"nearest_O_Å": 2.329, "its_metals": "Ga at 1.62 Å (4 O)", "other_H_Å": 1.415, "Bader_charge_e": -0.46}]}, "end_over_the_start_eV": {"r²SCAN": 0.23, "HSE06": 0.25, "DD-PBE0": 0.27, "HISS": 0.36, "HSE06, relaxed": 0.27}, "barrier_eV": {"r²SCAN": 0.39, "HSE06": 0.46, "DD-PBE0": 0.49, "HISS": 0.62, "HSE06, relaxed": 0.47}, "barrier's_range_across_methods": {"eV": 0.22, "percent_of_their_mean": 46}, "zero-point_change_eV": -0.07, "rates": {"100 °C": {"prefactor_THz": 33.0, "log10_of_the_rate_per_second": {"r²SCAN": 8.2, "HSE06": 7.3, "DD-PBE0": 6.9, "HISS": 5.2, "HSE06, relaxed": 7.2}, "range_in_decades": 3.0, "H's_rate_over_D's": 2.5}, "250 °C": {"prefactor_THz": 15.0, "log10_of_the_rate_per_second": {"r²SCAN": 9.4, "HSE06": 8.7, "DD-PBE0": 8.4, "HISS": 7.2, "HSE06, relaxed": 8.6}, "range_in_decades": 2.1, "H's_rate_over_D's": 2.2}, "400 °C": {"prefactor_THz": 9.1, "log10_of_the_rate_per_second": {"r²SCAN": 10.0, "HSE06": 9.5, "DD-PBE0": 9.3, "HISS": 8.3, "HSE06, relaxed": 9.4}, "range_in_decades": 1.7, "H's_rate_over_D's": 2.0}}}, {"hop": "from H₂ to one H on metal and a hydroxyl", "saddles_on_the_way": 1, "H_moves_Å": [2.63, 1.68], "film's_change": {"furthest_move": "O by 1.02 Å", "move_over_0.5_Å": "2 O and 1 Ga", "bonds_broken": "1 In–O", "bonds_made": "3 In–O"}, "saddle": {"its_unstable_mode_moves_most": "H", "hydrogen": [{"nearest_O_Å": 1.345, "next_O_Å": 2.46, "between_those_O_Å": 2.71, "nearest_O's_metals": "Ga at 1.85 Å (4 O), Ga at 2.04 Å (5 O), Zn at 2.07 Å (5 O)", "its_metals": "Zn at 2.20 Å (5 O)", "other_H_Å": 0.901, "Bader_charge_e": 0.36}, {"nearest_O_Å": 2.227, "its_metals": "Ga at 1.78 Å (4 O)", "other_H_Å": 0.901, "Bader_charge_e": -0.37}], "atoms_within_3.5_Å_of_the_moving_H_xyz": "H 0.00 0.00 0.00; H -0.01 0.54 0.72; O -0.04 -1.06 -0.83; Zn 0.17 -1.93 1.03; O -1.90 0.86 -1.30; Ga -2.07 -1.01 -1.04; Ga 1.18 -0.72 -2.17; Ga 0.14 2.20 1.35; O -1.91 -1.80 0.68; O 2.03 -1.34 1.39; O 1.76 2.18 0.47; O 0.96 1.10 -2.49; O -1.35 1.60 2.36; Ga -0.90 1.48 -2.69; O 2.60 -1.72 -1.52", "imaginary_wavenumber_cm⁻¹": 465}, "end": {"hydrogen_is": "one H on metal and a hydroxyl", "hydrogen": [{"nearest_O_Å": 0.977, "next_O_Å": 2.4, "between_those_O_Å": 2.79, "nearest_O's_metals": "Ga at 1.96 Å (5 O), Zn at 2.12 Å (5 O)", "other_H_Å": 1.613, "Bader_charge_e": 0.57}, {"nearest_O_Å": 2.465, "its_metals": "Ga at 1.55 Å (4 O)", "other_H_Å": 1.613, "Bader_charge_e": -0.4}]}, "end_over_the_start_eV": {"r²SCAN": -0.04, "HSE06": -0.04, "DD-PBE0": -0.04, "HISS": -0.01, "HSE06, relaxed": -0.03}, "barrier_eV": {"r²SCAN": 0.47, "HSE06": 0.52, "DD-PBE0": 0.54, "HISS": 0.63, "HSE06, relaxed": 0.53}, "barrier's_range_across_methods": {"eV": 0.16, "percent_of_their_mean": 29}, "zero-point_change_eV": -0.05, "rates": {"100 °C": {"prefactor_THz": 9.9, "log10_of_the_rate_per_second": {"r²SCAN": 6.6, "HSE06": 6.0, "DD-PBE0": 5.6, "HISS": 4.5, "HSE06, relaxed": 5.9}, "range_in_decades": 2.1, "H's_rate_over_D's": 2.1}, "250 °C": {"prefactor_THz": 5.4, "log10_of_the_rate_per_second": {"r²SCAN": 8.2, "HSE06": 7.7, "DD-PBE0": 7.5, "HISS": 6.7, "HSE06, relaxed": 7.6}, "range_in_decades": 1.5, "H's_rate_over_D's": 1.9}, "400 °C": {"prefactor_THz": 3.7, "log10_of_the_rate_per_second": {"r²SCAN": 9.0, "HSE06": 8.7, "DD-PBE0": 8.5, "HISS": 7.9, "HSE06, relaxed": 8.6}, "range_in_decades": 1.2, "H's_rate_over_D's": 1.7}}}, {"hop": "H₂ moves to another place", "saddles_on_the_way": 1, "H_moves_Å": [3.89, 4.12], "film's_change": {"furthest_move": "O by 0.75 Å", "move_over_0.5_Å": "1 O", "bonds_made": "1 In–O"}, "saddle": {"its_unstable_mode_moves_most": "H", "hydrogen": [{"nearest_O_Å": 1.618, "other_H_Å": 0.772, "Bader_charge_e": 0.13}, {"nearest_O_Å": 1.992, "its_metals": "Zn at 2.03 Å (4 O), In at 2.28 Å (5 O)", "other_H_Å": 0.772, "Bader_charge_e": -0.16}], "atoms_within_3.5_Å_of_the_moving_H_xyz": "H 0.00 0.00 0.00; H 0.27 0.04 -0.72; O 0.52 0.16 1.91; Zn 0.68 1.82 0.59; In 1.02 -1.72 1.09; O -0.91 -2.08 0.34; O 0.23 0.36 -2.31; O -2.37 0.67 0.96; Ga -1.31 0.08 2.32; Ga -1.30 1.40 -1.96; O -0.95 2.54 -0.56; In -1.56 -1.81 -1.56; O 2.22 1.99 -0.66; O -2.53 -0.02 -2.05; Ga 1.74 1.35 -2.39; O 3.06 -1.16 0.84; O 1.72 -2.92 -0.51", "imaginary_wavenumber_cm⁻¹": 191}, "end": {"hydrogen_is": "H₂", "hydrogen": [{"nearest_O_Å": 2.077, "its_metals": "In at 2.18 Å (4 O)", "other_H_Å": 0.76, "Bader_charge_e": -0.13}, {"nearest_O_Å": 1.733, "its_metals": "In at 2.40 Å (4 O)", "other_H_Å": 0.76, "Bader_charge_e": 0.1}]}, "end_over_the_start_eV": {"r²SCAN": 0.95, "HSE06": 0.9, "DD-PBE0": 0.89, "HISS": 0.85, "HSE06, relaxed": 0.91}, "barrier_eV": {"r²SCAN": 1.21, "HSE06": 1.16, "DD-PBE0": 1.16, "HISS": 1.16, "HSE06, relaxed": 1.16}, "barrier's_range_across_methods": {"eV": 0.05, "percent_of_their_mean": 4}, "zero-point_change_eV": 0.02, "rates": {"100 °C": {"prefactor_THz": 4.6, "log10_of_the_rate_per_second": {"r²SCAN": -3.6, "HSE06": -2.9, "DD-PBE0": -2.9, "HISS": -3.0, "HSE06, relaxed": -3.1}, "range_in_decades": 0.7, "H's_rate_over_D's": 1.3}, "250 °C": {"prefactor_THz": 5.2, "log10_of_the_rate_per_second": {"r²SCAN": 1.1, "HSE06": 1.6, "DD-PBE0": 1.6, "HISS": 1.5, "HSE06, relaxed": 1.5}, "range_in_decades": 0.5, "H's_rate_over_D's": 1.4}, "400 °C": {"prefactor_THz": 5.4, "log10_of_the_rate_per_second": {"r²SCAN": 3.7, "HSE06": 4.1, "DD-PBE0": 4.1, "HISS": 4.0, "HSE06, relaxed": 4.0}, "range_in_decades": 0.4, "H's_rate_over_D's": 1.4}}}], "notes": ["It also shifts to and from a neighbouring place, over less than 0.2 eV and with too low a barrier back to count as a hop."]}], "note_on_the_runs": "A run of rough relaxations has up to four, with the time of all and the steps of the longest.", "run_times": ["rough r²SCAN relaxations of a search, in our DFT code, 18 runs (176 atoms): 193 to 2,209 s each on 4 vCPUs (AMD EPYC, Intel Xeon).", "rough r²SCAN bands, with their saddles and descents, in our DFT code, 23 runs (176 atoms): 140 to 4,132 s each on 8 vCPUs (AMD EPYC, Intel Xeon).", "rough r²SCAN bands, with their saddles and descents, in our DFT code, 28 runs (176 atoms): 217 to 5,760 s each on 4 vCPUs (AMD EPYC, Intel Xeon).", "r²SCAN saddle search and single point, in our DFT code, 3 runs (176 atoms): 326 to 430 s each on 8 vCPUs (Intel Xeon).", "single points in HSE06, DD-PBE0, HISS, with the search for lower states, in our DFT code, 6 runs (176 atoms): 44 to 77 s each on one H100.", "HSE06 saddle search and single point, in our DFT code, 3 runs (176 atoms): 31 to 41 s each on one H100.", "r²SCAN relaxation and single point, in our DFT code, 3 runs (176 atoms): 253 to 954 s each on 8 vCPUs (Intel Xeon).", "HSE06 relaxation and single point, in our DFT code, 3 runs (176 atoms): 29 to 41 s each on one H100.", "the whole cell's rough r²SCAN force constants, by finite differences, in our DFT code, 4 runs (176 atoms): 201 to 214 s each on one H100."]}